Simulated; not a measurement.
{"subject": "Diffusion of H along the Σ3 (111)[1-10] symmetric tilt boundary of Cu (fcc)", "series": ["Solutes and the host's own atoms diffusing along the Σ3 (111)[1-10] symmetric tilt boundary of Cu (fcc), in which the moving element changes", "Diffusion of H along grain boundaries of Cu (fcc), in which the boundary changes", "Diffusion of H along the Σ3 (111)[1-10] symmetric tilt boundary of metals, in which the host changes"], "method": "Plane-wave PAW r²SCAN, at a cutoff of 510 eV, with no spin–orbit coupling, zero-point energy, tunnelling or entropy. The periodic cell has 144 sites and one defect, 8.8 Å from its images. Its size is fixed, as are the atoms at its second boundary, 12.4 Å away. The perfect crystal's cell has 108 sites, and meshes that are about as dense. A learned potential proposed the defect's forms and the hops between them, some of several atoms at once, within about 4.5 Å of the boundary. An optimiser of ours then relaxed on r²SCAN's forces the forms that might be lowest, and the forms and saddles of the lowest routes, aiming at 0.03 eV/Å, on 6 k-points and with a Gaussian smearing of 0.25 eV. Those runs had no spin. Hops in which atoms pass from site to site in a ring round the cell were left out. Each relaxed hop was traced from end to end, in steps that move no atom by more than about 0.7 Å, so a short one may have no points but its ends and its top. No frequencies were calculated. Each energy is a single point on 35 k-points, with a search for lower electronic states, extrapolated from a smearing of 0.15 eV. There the program solves a few k-points and interpolates to the rest, and the search's trials take a coarser mesh. The other methods are such single points on r²SCAN's deciding structures, on 35 k-points, scaled to their own volume of Cu: PBEsol (480 eV, lengths × 0.9964) and RPBE (480 eV, lengths × 1.0269). Lengths, charges and moments are r²SCAN's. A route is a chain of hops that carries H on without end, at least partly along the named direction, and its migration barrier is its highest point over that defect's lowest form. Each activation energy counts from the lowest state in its own cell, so where the boundary binds the mover it can have a higher one than the crystal and still carry more. An activation energy adds the cost of forming that defect from the lowest state of H in the same cell, with the host's atoms taken from or given to the perfect crystal. H was made to travel only as an interstitial.", "known_errors": "In random cases without a gap, a second search, twice as hard and on another potential, changed the easiest direction's value by 0.03 eV on average (2% of the mean value), and by over 0.1 eV in 4 of 32, and the other direction's by 0.02 eV on average (1% of the mean value), and by over 0.1 eV in 3 of 32. In tests, mostly of metals' grain boundaries, a new search in a cell of about twice the area changed the easiest direction's value by 0.15 eV on average (8% of the mean value), and by over 0.1 eV in 7 of 12, and the other direction's by 0.13 eV on average (6% of the mean value), and by over 0.1 eV in 3 of 11. One ordered boundary or interface at 0 K isn't a real one, which is more disordered and has many routes.", "lab_check": "This sort missed its lab check, of activation energies in metals. Differences between guests in one metal were off by 0.41 eV, or 148% of their measured size. Differences between metals' self-diffusion were off by 0.50 eV, or 54% of their measured size. Most guests' measurements are of the triple product, which includes segregation, and were compared with the route's top over the guest in the perfect crystal. The median of three of our higher-energy boundaries stood for a polycrystal. Each was taken in its easiest direction, though a real polycrystal needs the harder ones too.", "clean_boundary": {"method": "r²SCAN", "crystal": "fcc", "sigma": 3, "disorientation_deg": 60.0, "energy_J_m2": 0.024, "excess_volume_A": -0.0, "work_of_separation_J_m2": 3.15, "roomiest_hole_radius_A": 1.79, "roomiest_hole_radius_in_the_bulk_A": 1.79, "repeat_in_coincidence_cells": 1, "found_by": "A search of 3,379 trials on interatomic potentials, ranked by the learned PET-MAD, varied the grains' slide, the boundary's number of atoms and its repeat, at the crystal's composition. r²SCAN relaxed the lowest candidates, and this is the lowest of those that ended soundly, or the simplest that ties with it."}, "in_the_perfect_crystal": [{"defect": "H on a site", "searched": {"PET-MAD": {"starts": 5, "forms": 1}, "r²SCAN": {"forms": 1}}, "forms": [{"form": "A", "H": {"neighbours_A": {"Cu": [1.69, 1.69, 1.69]}, "next_atom_beyond_those_A": 2.79, "Voronoi_volume_A3": 10.0, "from_the_nearest_Cu_site_A": 1.2, "Bader_charge_e": -0.24}, "over_the_lowest_form_eV": {"r²SCAN": 0.0}}], "lowest_form_over_the_lowest_state_of_H_here_eV": {"r²SCAN": 0.96, "PBEsol": 1.08, "RPBE": 0.84}}, {"defect": "H as an interstitial", "searched": {"PET-MAD": {"starts": 23, "forms": 2, "paths": 8}, "r²SCAN": {"forms": 2, "paths": 1}}, "forms": [{"form": "A", "H": {"neighbours_A": {"Cu": [1.83, 1.83, 1.83, 1.83, 1.83, 1.83]}, "next_atom_beyond_those_A": 3.11, "Voronoi_volume_A3": 6.1, "Bader_charge_e": -0.28}, "over_the_lowest_form_eV": {"r²SCAN": 0.0}}, {"form": "B", "H": {"neighbours_A": {"Cu": [1.64, 1.64, 1.64, 1.64]}, "next_atom_beyond_those_A": 2.98, "Voronoi_volume_A3": 7.0, "Bader_charge_e": -0.3}, "over_the_lowest_form_eV": {"r²SCAN": 0.21}}], "lowest_form_over_the_lowest_state_of_H_here_eV": {"r²SCAN": 0.0, "PBEsol": 0.0, "RPBE": 0.0}, "main_hops": [{"hop": 1, "between_forms": ["A", "B"], "atoms_that_move_A": [["H", 1.54]], "H_at_the_top": {"neighbours_A": {"Cu": [1.59, 1.59, 1.59]}, "next_atom_beyond_those_A": 2.13, "Voronoi_volume_A3": 6.9, "Bader_charge_e": -0.27}, "top_over_its_two_ends_eV": {"r²SCAN": [0.36, 0.15]}, "top_over_the_lowest_form_eV": {"r²SCAN": 0.36}}], "lowest_route_in_any_direction": {"hops_in_a_repeat": 2, "repeat_A": 2.53, "highest_hop": 1, "migration_barrier_eV": {"r²SCAN": 0.36, "PBEsol": 0.4, "RPBE": 0.31}}}], "at_the_boundary": [{"defect": "H on a site", "searched": {"PET-MAD": {"starts": 15, "forms": 4}, "r²SCAN": {"forms": 4}}, "forms": [{"form": "A", "H": {"height_A": 3.03, "neighbours_A": {"Cu": [1.79, 1.8, 1.8, 1.8, 1.89]}, "next_atom_beyond_those_A": 3.04, "Voronoi_volume_A3": 8.7, "from_the_nearest_Cu_site_A": 1.69, "Bader_charge_e": -0.26}, "over_the_lowest_form_eV": {"r²SCAN": 0.0}}, {"form": "B", "H": {"height_A": 0.33, "neighbours_A": {"Cu": [1.68, 1.68, 1.72]}, "next_atom_beyond_those_A": 2.4, "Voronoi_volume_A3": 9.9, "from_the_nearest_Cu_site_A": 1.21, "Bader_charge_e": -0.24}, "over_the_lowest_form_eV": {"r²SCAN": 0.06}}, {"form": "C", "H": {"height_A": 1.66, "neighbours_A": {"Cu": [1.68, 1.69, 1.69]}, "next_atom_beyond_those_A": 2.79, "Voronoi_volume_A3": 10.0, "from_the_nearest_Cu_site_A": 1.21, "Bader_charge_e": -0.24}, "over_the_lowest_form_eV": {"r²SCAN": 0.07}}], "lowest_form_over_the_lowest_state_of_H_here_eV": {"r²SCAN": 0.9, "PBEsol": 1.02, "RPBE": 0.78}}, {"defect": "H as an interstitial", "searched": {"PET-MAD": {"starts": 44, "forms": 6, "paths": 44}, "r²SCAN": {"forms": 3, "paths": 1, "further_tops_looked_at": 3}}, "forms": [{"form": "A", "H": {"height_A": 1.02, "neighbours_A": {"Cu": [1.82, 1.82, 1.83, 1.83, 1.84, 1.84]}, "next_atom_beyond_those_A": 3.11, "Voronoi_volume_A3": 6.1, "Bader_charge_e": -0.28}, "over_the_lowest_form_eV": {"r²SCAN": 0.0}}, {"form": "B", "H": {"height_A": 3.09, "neighbours_A": {"Cu": [1.82, 1.82, 1.83, 1.83, 1.83, 1.83]}, "next_atom_beyond_those_A": 3.11, "Voronoi_volume_A3": 6.1, "Bader_charge_e": -0.28}, "over_the_lowest_form_eV": {"r²SCAN": 0.02}}, {"form": "C", "H": {"height_A": 1.54, "neighbours_A": {"Cu": [1.64, 1.64, 1.64, 1.64]}, "next_atom_beyond_those_A": 2.97, "Voronoi_volume_A3": 7.0, "Bader_charge_e": -0.3}, "over_the_lowest_form_eV": {"r²SCAN": 0.21}}], "lowest_form_over_the_lowest_state_of_H_here_eV": {"r²SCAN": 0.0, "PBEsol": 0.0, "RPBE": 0.0}, "main_hops": [{"hop": 1, "between_forms": ["A", "C"], "atoms_that_move_A": [["H", 1.53]], "H_at_the_top": {"height_A": 1.33, "neighbours_A": {"Cu": [1.59, 1.59, 1.6]}, "next_atom_beyond_those_A": 2.14, "Voronoi_volume_A3": 6.9, "Bader_charge_e": -0.27}, "top_over_its_two_ends_eV": {"r²SCAN": [0.36, 0.15]}, "top_over_the_lowest_form_eV": {"r²SCAN": 0.36}}], "lowest_route_along_[1-10]": {"hops_in_a_repeat": 2, "repeat_A": {"[1-10]": 1.26, "[11-2]": 2.19}, "highest_hop": 1, "migration_barrier_eV": {"r²SCAN": 0.36, "PBEsol": 0.4, "RPBE": 0.31}}, "lowest_route_along_[11-2]": {"hops_in_a_repeat": 2, "repeat_A": {"[1-10]": 1.26, "[11-2]": 2.19}, "highest_hop": 1, "migration_barrier_eV": {"r²SCAN": 0.36, "PBEsol": 0.4, "RPBE": 0.31}}}], "result": {"in the perfect crystal": {"carried_in_r²SCAN_by": "H as an interstitial", "activation_energy_eV": {"r²SCAN": 0.36, "PBEsol": 0.4, "RPBE": 0.31}}, "along [1-10]": {"carried_in_r²SCAN_by": "H as an interstitial", "activation_energy_eV": {"r²SCAN": 0.36, "PBEsol": 0.4, "RPBE": 0.31}}, "along [11-2]": {"carried_in_r²SCAN_by": "H as an interstitial", "activation_energy_eV": {"r²SCAN": 0.36, "PBEsol": 0.4, "RPBE": 0.31}}, "segregation_energy_eV_negative_if_bound": {"r²SCAN": -0.01, "PBEsol": -0.01, "RPBE": 0.0}, "easiest_top_over_the_lowest_state_in_the_perfect_crystal_eV": {"r²SCAN": 0.36, "PBEsol": 0.4, "RPBE": 0.32}, "easiest_direction_less_the_perfect_crystal_eV": {"r²SCAN": 0.0, "PBEsol": 0.0, "RPBE": 0.0}, "agreement": "In r²SCAN, PBEsol and RPBE the difference is within 0.05 eV of zero.", "with_the_segregation_energy_counted": {"about": "That difference plus the segregation energy is the change in the activation energy of the flux of H, while it's dilute and in equilibrium with the perfect crystal. A strongly bound one soon fills its sites, and then gains less.", "easiest_direction_less_the_perfect_crystal_eV": {"r²SCAN": 0.0, "PBEsol": -0.01, "RPBE": 0.0}, "agreement": "In r²SCAN, PBEsol and RPBE the difference is within 0.05 eV of zero."}, "log10_rates": {"about": "The common logarithm of (kT/h) exp(−E/kT), per second, with that activation energy as E. The prefactor is assumed, and entropies and correlation are left out, so it may be off by a few powers of ten.", "at_100_C": {"easiest direction": {"r²SCAN": 8.0, "PBEsol": 7.5, "RPBE": 8.7, "spread": 1.2}, "perfect crystal": {"r²SCAN": 8.0, "PBEsol": 7.5, "RPBE": 8.7, "spread": 1.2}}, "at_400_C": {"easiest direction": {"r²SCAN": 10.5, "PBEsol": 10.2, "RPBE": 10.8, "spread": 0.6}, "perfect crystal": {"r²SCAN": 10.5, "PBEsol": 10.2, "RPBE": 10.8, "spread": 0.6}}}}, "structures": {"of": "H as an interstitial, at the boundary, relaxed in r²SCAN", "cell_A": [[7.5851, -4.3793, 0.0], [7.5851, 4.3793, 0.0], [0.0, 0.0, 24.7719]], "boundary_at_z_A": 12.39, "symbols": "Cu Cu Cu Cu Cu Cu Cu Cu Cu Cu Cu Cu Cu Cu Cu Cu Cu Cu Cu Cu Cu Cu Cu Cu Cu Cu Cu Cu Cu Cu Cu Cu Cu Cu Cu Cu Cu Cu Cu Cu Cu Cu Cu Cu Cu Cu Cu Cu Cu Cu Cu Cu Cu Cu Cu Cu Cu Cu Cu Cu Cu Cu Cu Cu Cu Cu Cu Cu Cu Cu Cu Cu Cu Cu Cu Cu Cu Cu Cu Cu Cu Cu Cu Cu Cu Cu Cu Cu Cu Cu Cu Cu Cu Cu Cu Cu Cu Cu Cu Cu Cu Cu Cu Cu Cu Cu Cu Cu Cu Cu Cu Cu Cu Cu Cu Cu Cu Cu Cu Cu Cu Cu Cu Cu Cu Cu Cu Cu Cu Cu Cu Cu Cu Cu Cu Cu Cu Cu Cu Cu Cu Cu Cu Cu H", "lowest_form_A": [[1.26, 0.0, 0.0], [3.79, -0.0, 0.0], [5.06, 2.19, 0.0], [5.06, -2.19, 0.0], [6.32, -0.0, 0.0], [7.58, 2.19, 0.0], [7.58, -2.19, 0.0], [8.85, 0.0, 0.0], [10.11, 2.19, 0.0], [10.11, -2.19, 0.0], [11.38, -0.0, 0.0], [13.91, -0.0, 0.0], [1.26, 1.46, 2.06], [2.52, 0.73, 4.13], [1.26, 0.0, 6.19], [1.26, 1.46, 8.25], [2.52, 0.74, 10.31], [1.25, 0.01, 12.38], [2.52, 0.74, 14.45], [1.26, 1.46, 16.52], [1.26, 0.0, 18.58], [2.52, 0.73, 20.65], [1.26, 1.46, 22.71], [3.79, 1.46, 2.06], [5.05, 0.73, 4.12], [3.79, 0.0, 6.19], [3.78, 1.46, 8.25], [5.04, 0.74, 10.3], [3.76, 0.0, 12.38], [5.02, 0.72, 14.48], [3.79, 1.47, 16.52], [3.79, 0.0, 18.59], [5.05, 0.73, 20.65], [3.79, 1.46, 22.71], [5.06, 3.65, 2.06], [6.32, 2.92, 4.12], [5.05, 2.19, 6.19], [5.05, 3.65, 8.25], [6.31, 2.93, 10.3], [5.01, 2.22, 12.36], [6.31, 2.96, 14.48], [5.05, 3.65, 16.52], [5.05, 2.19, 18.59], [6.32, 2.92, 20.65], [5.05, 3.65, 22.71], [5.06, -0.73, 2.06], [6.32, -1.46, 4.13], [5.05, -2.19, 6.19], [5.05, -0.73, 8.25], [6.31, -1.46, 10.31], [5.04, -2.18, 12.38], [6.31, -1.47, 14.46], [5.05, -0.73, 16.52], [5.05, -2.19, 18.58], [6.32, -1.46, 20.65], [5.05, -0.73, 22.71], [6.32, 1.46, 2.06], [7.58, 0.73, 4.12], [6.32, 0.0, 6.19], [6.31, 1.46, 8.25], [7.58, 0.74, 10.3], [6.3, -0.02, 12.36], [7.6, 0.72, 14.48], [6.32, 1.46, 16.54], [6.32, 0.0, 18.59], [7.58, 0.73, 20.65], [6.32, 1.46, 22.71], [7.58, 3.65, 2.06], [8.85, 2.92, 4.13], [7.58, 2.19, 6.19], [7.58, 3.65, 8.25], [8.84, 2.93, 10.31], [7.6, 2.22, 12.36], [8.86, 2.94, 14.46], [7.58, 3.65, 16.52], [7.58, 2.19, 18.59], [8.85, 2.92, 20.65], [7.58, 3.65, 22.71], [7.58, -0.73, 2.06], [8.85, -1.46, 4.12], [7.58, -2.19, 6.19], [7.58, -0.73, 8.25], [8.84, -1.46, 10.31], [7.57, -2.18, 12.38], [8.84, -1.46, 14.45], [7.58, -0.73, 16.52], [7.58, -2.19, 18.58], [8.85, -1.46, 20.64], [7.58, -0.73, 22.71], [8.85, 1.46, 2.06], [10.11, 0.73, 4.13], [8.85, 0.0, 6.19], [8.84, 1.46, 8.25], [10.1, 0.74, 10.31], [8.85, 0.0, 12.38], [10.1, 0.74, 14.45], [8.85, 1.47, 16.52], [8.84, 0.0, 18.58], [10.11, 0.73, 20.64], [8.85, 1.46, 22.71], [10.11, 3.65, 2.07], [11.38, 2.92, 4.13], [10.11, 2.19, 6.19], [10.11, 3.65, 8.25], [11.37, 2.92, 10.31], [10.1, 2.19, 12.38], [11.37, 2.92, 14.46], [10.11, 3.66, 16.52], [10.11, 2.19, 18.58], [11.37, 2.92, 20.64], [10.11, 3.65, 22.71], [10.11, -0.73, 2.07], [11.37, -1.46, 4.12], [10.11, -2.19, 6.19], [10.11, -0.72, 8.25], [11.37, -1.45, 10.31], [10.1, -2.18, 12.38], [11.35, -1.44, 14.46], [10.1, -0.72, 16.52], [10.11, -2.19, 18.58], [11.37, -1.46, 20.65], [10.11, -0.73, 22.71], [11.38, 1.46, 2.06], [12.64, 0.73, 4.13], [11.37, 0.0, 6.19], [11.37, 1.46, 8.25], [12.63, 0.74, 10.31], [11.36, 0.01, 12.38], [12.63, 0.73, 14.45], [11.37, 1.46, 16.52], [11.37, 0.0, 18.58], [12.64, 0.73, 20.65], [11.38, 1.46, 22.71], [13.9, 1.46, 2.07], [15.17, 0.73, 4.13], [13.9, 0.0, 6.19], [13.9, 1.46, 8.25], [15.16, 0.74, 10.31], [13.89, 0.03, 12.38], [15.16, 0.73, 14.46], [13.9, 1.46, 16.52], [13.9, 0.0, 18.59], [15.17, 0.73, 20.64], [13.9, 1.46, 22.71], [6.3, 1.46, 13.4]], "top_of_the_easiest_route_A": [[1.26, 0.0, 0.0], [3.79, 0.0, 0.0], [5.06, 2.19, 0.0], [5.06, -2.19, 0.0], [6.32, 0.0, 0.0], [7.58, 2.19, 0.0], [7.58, -2.19, 0.0], [8.85, 0.0, 0.0], [10.11, 2.19, 0.0], [10.11, -2.19, 0.0], [11.38, 0.0, 0.0], [13.91, 0.0, 0.0], [1.26, 1.46, 2.06], [2.52, 0.74, 4.12], [1.26, 0.01, 6.18], [1.25, 1.47, 8.25], [2.51, 0.75, 10.31], [1.24, 0.02, 12.38], [2.52, 0.74, 14.46], [1.27, 1.47, 16.52], [1.27, 0.01, 18.59], [2.53, 0.73, 20.65], [1.26, 1.46, 22.71], [3.79, 1.46, 2.06], [5.05, 0.74, 4.12], [3.78, 0.01, 6.18], [3.78, 1.47, 8.24], [5.04, 0.73, 10.29], [3.76, 0.0, 12.38], [5.02, 0.64, 14.52], [3.79, 1.46, 16.54], [3.8, 0.0, 18.59], [5.06, 0.73, 20.65], [3.79, 1.46, 22.71], [5.05, 3.65, 2.06], [6.31, 2.93, 4.12], [5.04, 2.2, 6.18], [5.04, 3.66, 8.24], [6.31, 2.94, 10.29], [5.0, 2.23, 12.26], [6.39, 3.01, 14.52], [5.06, 3.65, 16.54], [5.06, 2.19, 18.59], [6.32, 2.92, 20.65], [5.06, 3.65, 22.71], [5.05, -0.73, 2.06], [6.31, -1.45, 4.12], [5.05, -2.18, 6.18], [5.04, -0.72, 8.24], [6.3, -1.45, 10.31], [5.03, -2.17, 12.38], [6.33, -1.47, 14.46], [5.06, -0.75, 16.54], [5.06, -2.2, 18.59], [6.32, -1.46, 20.65], [5.06, -0.73, 22.71], [6.32, 1.46, 2.06], [7.58, 0.74, 4.12], [6.31, 0.01, 6.18], [6.31, 1.47, 8.24], [7.56, 0.75, 10.31], [6.29, 0.0, 12.37], [7.59, 0.73, 14.46], [6.33, 1.46, 16.54], [6.32, -0.0, 18.59], [7.59, 0.73, 20.65], [6.32, 1.46, 22.71], [7.58, 3.65, 2.06], [8.84, 2.93, 4.12], [7.57, 2.2, 6.18], [7.58, 3.66, 8.24], [8.84, 2.94, 10.31], [7.57, 2.22, 12.37], [8.86, 2.92, 14.46], [7.61, 3.66, 16.54], [7.59, 2.19, 18.59], [8.85, 2.92, 20.65], [7.58, 3.65, 22.71], [7.58, -0.73, 2.06], [8.84, -1.45, 4.12], [7.58, -2.18, 6.19], [7.57, -0.72, 8.25], [8.82, -1.44, 10.3], [7.56, -2.17, 12.38], [8.86, -1.45, 14.45], [7.58, -0.73, 16.52], [7.58, -2.19, 18.58], [8.85, -1.46, 20.65], [7.58, -0.73, 22.71], [8.85, 1.46, 2.06], [10.1, 0.74, 4.12], [8.84, 0.01, 6.18], [8.83, 1.47, 8.25], [10.09, 0.75, 10.3], [8.82, 0.02, 12.38], [10.11, 0.73, 14.45], [8.85, 1.46, 16.52], [8.85, 0.0, 18.58], [10.11, 0.73, 20.65], [8.85, 1.46, 22.71], [10.11, 3.65, 2.06], [11.37, 2.92, 4.12], [10.1, 2.2, 6.19], [10.1, 3.66, 8.25], [11.36, 2.93, 10.31], [10.09, 2.2, 12.38], [11.36, 2.9, 14.46], [10.12, 3.66, 16.52], [10.12, 2.19, 18.58], [11.38, 2.92, 20.65], [10.11, 3.65, 22.71], [10.11, -0.73, 2.06], [11.37, -1.45, 4.12], [10.1, -2.18, 6.18], [10.09, -0.72, 8.24], [11.34, -1.44, 10.28], [10.08, -2.17, 12.37], [11.39, -1.46, 14.45], [10.12, -0.73, 16.52], [10.12, -2.18, 18.59], [11.38, -1.46, 20.65], [10.11, -0.73, 22.71], [11.37, 1.46, 2.06], [12.64, 0.74, 4.12], [11.37, 0.01, 6.18], [11.36, 1.47, 8.25], [12.62, 0.74, 10.31], [11.35, 0.03, 12.37], [12.63, 0.74, 14.46], [11.38, 1.46, 16.52], [11.38, 0.0, 18.59], [12.64, 0.73, 20.65], [11.38, 1.46, 22.71], [13.9, 1.46, 2.06], [15.16, 0.74, 4.12], [13.9, 0.01, 6.18], [13.89, 1.47, 8.25], [15.16, 0.75, 10.31], [13.89, 0.03, 12.38], [15.18, 0.75, 14.46], [13.91, 1.45, 16.52], [13.91, 0.0, 18.6], [15.17, 0.73, 20.65], [13.91, 1.46, 22.71], [5.54, 1.91, 13.72]]}, "run_times": ["search for forms and paths on the learned potential PET-MAD, 11 runs (108 to 145 atoms): 2 to 257 s each on 8 vCPUs (AMD EPYC, Intel Xeon).", "search for forms and paths on the learned potential PET-MAD (145 atoms): 685 s on 16 vCPUs (AMD EPYC).", "force constants on the learned potential PET-MAD, from which DFT's optimiser starts, 5 runs (144 to 145 atoms): 54 to 95 s each on 8 vCPUs (AMD EPYC, Intel Xeon).", "r²SCAN relaxations of forms, paths and saddles in the DFT code, 5 runs (144 to 145 atoms): 20 to 37 s each on one H100.", "r²SCAN single point, with a search for lower electronic states, in the DFT code, 11 runs (108 to 145 atoms): 494 to 1,392 s each on 16 vCPUs (AMD EPYC, AMD EPYC 9755).", "PBEsol stresses of the perfect crystal, for its lattice, in the DFT code (1 atoms): 4 s on 16 vCPUs (AMD EPYC).", "PBEsol single point, with a search for lower electronic states, in the DFT code, 5 runs (109 to 144 atoms): 425 to 646 s each on 16 vCPUs (AMD EPYC, AMD EPYC 9755, Intel Xeon).", "RPBE stresses of the perfect crystal, for its lattice, in the DFT code (1 atoms): 5 s on 16 vCPUs (AMD EPYC).", "RPBE single point, with a search for lower electronic states, in the DFT code, 5 runs (109 to 144 atoms): 398 to 917 s each on 16 vCPUs (AMD EPYC, AMD EPYC 9755, Intel Xeon 6975P-C, Intel Xeon Platinum 8375C).", "r²SCAN relaxations of forms, paths and saddles in the DFT code (145 atoms): 195 s on 16 vCPUs (AMD EPYC 9755).", "PBEsol single point, with a search for lower electronic states, in the DFT code, 5 runs (108 to 145 atoms): 22 to 34 s each on one H100.", "RPBE single point, with a search for lower electronic states, in the DFT code, 5 runs (108 to 145 atoms): 26 to 32 s each on one H100.", "r²SCAN single point, with a search for lower electronic states, in the DFT code, 2 runs (108 to 144 atoms): 42 to 59 s each on one H100.", "r²SCAN relaxations of forms, paths and saddles in the DFT code, 4 runs (108 to 109 atoms): 180 to 434 s each on 8 vCPUs (AMD EPYC, AMD EPYC 9755)."]}